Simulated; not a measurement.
{"formula": "Y6IrS4", "space_group": "Cmcm", "property": "Bader charges", "method": {"name": "r²SCAN, with Bader's analysis of the density", "program": "our DFT code", "known_error": "In our tests on over 100 crystals, our DFT code's and VASP's mean charges of an element differed by 0.01 e in the median, and by about 0.3 e at most, in perchlorates, where our DFT code's match a calculation with all the electrons."}, "notes": ["Sites are numbered by element in the order of the structure's list, and are given only where an element's atoms differ by 0.05 e or more.", "A Bader charge is not an oxidation state: in a salt it's usually smaller, and in an alloy it also counts how the atoms share the space.", "Our own script averages the atoms' charges, and gives any maximum of the density on a bond between two like atoms of a non-metal or metalloid to those atoms.", "Electrons between the atoms, as in an electride, count as an atom's unless the density has a maximum there.", "The values leave out spin–orbit coupling."], "caution": "The crystal's structure or ground state is in some doubt; see the notes after the results.", "values": {"mean_charges_e": {"Y": 1.63, "Ir": -3.13, "S": -1.67}, "charges_of_unlike_sites_e": {"Y1": 1.76, "Y2": 1.52, "Y3": 1.73, "Y4": 1.52}, "mean_basin_volumes_Å3": {"Y": 16.8, "Ir": 41.1, "S": 27.0}}, "structure": {"cell": {"a": 3.852, "b": 12.91, "c": 20.075}, "sites": [["Y", "4a", 0, 0, 0], ["Y", "4c", 0, 0.1761, 0.25], ["Y", "8f", 0, 0.2716, 0.59], ["Y", "8f", 0, 0.4397, 0.1669], ["Ir", "4c", 0, 0.8306, 0.25], ["S", "8f", 0, 0.0859, 0.1236], ["S", "8f", 0, 0.3597, 0.0381]], "relaxed_in": "r²SCAN", "starting_structure": "a guess, made by putting other elements into another crystal's structure, and relaxing or resizing it with learned potentials"}, "ground_state": {"method": "r²SCAN", "program": "our DFT code", "energy_above_hull_meV_per_atom": 0, "magnetic_order": "ferromagnetic", "kind_of_order_is_decided_in_this_method": false}, "notes_on_the_results": {"notes": ["The remaining notes are on the crystal's structure and ground state.", "The magnetic order is undecided, since no order with opposed spins was tried. DFT often gives a metal weak moments that the real one lacks, so this one's may not be real."]}, "run_times": {"this_property": ["Our DFT code, r²SCAN single point with Bader charges (22 atoms, 216 k-points, spin-polarised): 2.2 min on 16 vCPUs (AMD EPYC)."]}}